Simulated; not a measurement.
{"material": "Pnma YCrO₃(001) on P31c Si₃N₄(10-10)", "family": "junctions of semiconductors and insulators", "design": {"substrate": "Si3N4 P31c", "film": "YCrO3", "fit": 1}, "method": "One abrupt interface between two stoichiometric slabs in vacuum, at 0 K, with the film strained to the substrate. Indices are on the axes of each space group's standard setting. Each crystal was relaxed beforehand in r²SCAN+rVV10 in VASP. The learned potential PET-MAD ranked its faces and endings, and with D3 chose the arrangement, and but for magnetic metals and some other magnets set the film's thinning and inner displacements and each slab's far face, which DFT holds as they are. r²SCAN+rVV10 in our DFT code (PAW, 480 eV, dipole correction) relaxed up to 6 Å on each side of the interface, and the same atoms of each slab alone, for up to three pairs of endings. The values are those of the pair with the highest work of separation less the cost of its two cuts, which is the potential's less what the bare slabs gain in DFT. Band edges are those of the unstrained bulk crystals in HSE06, plus any spin–orbit shift from r²SCAN in VASP, lined up by the atoms' potentials in each slab's middle, and followed to the interface along any field there.", "check_against_measurements": {"summary": "The valence offsets were compared with published measurements on 103 pairs, whatever face was measured, and the conduction offsets on 40, many of them derived from measured gaps. They were 0.91 and 0.93 eV off (root mean square). Half of the valence offsets were within 0.38 eV, but 19 missed by over 1 eV, and the worst by 3.9 eV. Sorted afterwards, those with a face that is said to be made neutral by a partly filled plane, or with a warning of a field, did no better than predicting no change, and those with a gap of over 6 eV were about 1.2 eV off. The work and the dipole are unchecked. About a fifth of the library was added after this comparison: most of its magnets, ordered alloys and semimetals, every crystal of over 24 atoms, and those with Pr, Nd or a noble gas.", "properties": {"valence offset": {"bar": "missed, with a mean error in a change of 0.92 eV, against a bar of 0.35 and 1.76 for predicting no change", "least_change_taken_as_resolved": "0.95 eV"}, "conduction offset": {"bar": "missed, with a mean error in a change of 0.70 eV, against a bar of 0.35 and 1.42 for predicting no change", "least_change_taken_as_resolved": "0.95 eV"}}}, "warnings": ["HSE06 can miss a magnet's gap by over 1 eV. It makes those of iron(III)'s and chromium(III)'s oxides too wide, and those of manganese(II)'s compounds too narrow.", "Only those faces of Si₃N₄ that have small cells were tried, so it may have one of lower energy.", "Nothing tests how far the two crystals would react in time, or whether this interface could be grown. Other faces, endings or oxygen contents can give very different values."], "caution": "Some of these results are doubtful; see the notes after them.", "substrate": {"formula": "Si3N4", "space_group": "P31c", "lattice_lengths_A": [7.744, 7.744, 5.614], "face": "(10-10)", "cells_in_the_ending": 1, "outer_planes_before_relaxing": "N₂, Si₂N at 0.5 Å, Si at 1.1 Å, Si at 1.7 Å (the cut goes through a plane of N₄, and leaves it partly filled, with N₂)", "on_the_relaxed_bare_face": "each element's outermost atom lies at a depth of 0.0 Å for N and 0.7 Å for Si", "hse06_gap_eV": 6.14, "r2scan_rvv10_gap_without_spin_orbit_coupling_eV": 5.31, "spin_orbit_coupling_included": false, "bare_ionisation_energy_eV": 8.44, "bare_electron_affinity_eV": 2.29}, "film": {"formula": "YCrO3", "space_group": "Pnma", "lattice_lengths_A": [5.527, 7.524, 5.227], "face": "(001)", "cells_in_the_ending": 1, "outer_planes_before_relaxing": "O₂, O at 0.5 Å, Y₂Cr₂ at 1.0 Å, O at 1.6 Å", "on_the_relaxed_bare_face": "each element's outermost atom lies at a depth of 0.0 Å for O, 0.7 Å for Y and 0.9 Å for Cr", "space_group_note": "The group is that without the spins. The cell was relaxed in a magnetic order of lower symmetry.", "note": "The lattice lengths are the unstrained crystal's, and the bare levels the strained film's.", "hse06_gap_eV": 4.43, "r2scan_rvv10_gap_without_spin_orbit_coupling_eV": 2.53, "spin_orbit_coupling_included": false, "bare_ionisation_energy_eV": 6.02, "bare_electron_affinity_eV": 1.59}, "fit": "1 cell of YCrO₃(001) on 1 of Si₃N₄(10-10), with [100] along [0001], in 43.5 Å² and 154 atoms; the film is strained by +2.9% and +1.6% in the plane and −2.0% along its normal", "values": {"valence_offset_eV": -1.06, "conduction_offset_eV": -2.77, "work_of_separation_J_per_m2": 4.35, "shortest_distance_across_A": 1.67, "interface_dipole_eV": -3.48, "alignment": "staggered (type II), with the lower conduction edge in YCrO₃ and the higher valence edge in Si₃N₄"}, "standard_errors": {}, "definitions": {"valence_offset_eV": "The film's valence edge less the substrate's.", "conduction_offset_eV": "The film's conduction edge less the substrate's.", "work_of_separation_J_per_m2": "The energy to part the interface into two relaxed slabs, with the film still strained.", "shortest_distance_across_A": "The shortest distance between an atom of the substrate and one of the film.", "interface_dipole_eV": "How far joining raises the film's levels against the substrate's, from where a common vacuum level puts them."}, "search": ["the learned potential PET-MAD, with D3's dispersion, relaxed 32 placings of 2 pairs of endings, and has a work of separation of 4.38 J/m² for this one", "Si₃N₄ ends, before relaxing and in one cell of its face, in N₂, Si₂N at 0.5 Å, Si at 1.1 Å, Si at 1.7 Å (the cut goes through a plane of N₄, and leaves it partly filled, with N₂)", "YCrO₃ ends, before relaxing and in one cell of its face, in O₂, O at 0.5 Å, Y₂Cr₂ at 1.0 Å, O at 1.6 Å", "the potential has no spin, and was given Ga in place of Cr"], "other_endings": [], "bonding": "shortest distance across 1.67 Å (O–Si, the film's atom first); contacts within 1.17 times their covalent radii and 0.7 Å of both atoms' shortest: O–Si 6.9 per nm² at 1.67–1.72 Å, Cr–N 4.6 per nm² at 1.91–2.04 Å, Y–N 6.9 per nm² at 2.13–2.48 Å, Y–Si 2.3 per nm² at 2.96 Å", "magnetism": ["bulk YCrO₃ is antiferromagnetic, with 2.8 µB on Cr, which came lowest from 4 collinear starts in VASP's r²SCAN before it was relaxed, by 7 meV for each magnetic atom; longer and non-collinear orders weren't tried, and the real crystal's may differ", "in our DFT code's spheres, which differ from VASP's, its magnetic atoms nearest the interface have 2.3 to 2.4 µB on Cr, against 2.2 µB on Cr at the bare face; inside the slab they have 2.3 to 2.4 µB on Cr", "YCrO₃'s cells are counted as magnetic ones, and its slab's moments needn't cancel", "YCrO₃'s edges leave out spin–orbit coupling", "with spins started as in the bulk, the joined cell has 0.0 µB, and its parts 0.0"], "moments_of_the_structures_atoms_bohr_magnetons": [0.0, 0.0, -0.0, 0.0, 0.0, -0.0, 0.0, 0.0, -0.0, 0.0, 0.0, 0.0, 0.0, 0.0, -0.0, -0.0, 0.0, -0.0, -0.0, -0.0, -0.0, -0.0, -0.0, 0.0, -0.0, -0.0, -0.0, -0.0, 0.0, 0.0, -0.0, 0.0, -0.0, 0.0, -0.0, -0.0, -0.0, -0.0, -0.0, -0.0, -0.0, -0.0, -0.0, 0.0, -0.0, 0.0, -0.0, -0.0, 0.0, -0.0, 0.0, 0.0, -0.0, 0.0, -0.0, -0.0, 0.0, -0.0, 0.0, 0.0, -0.0, -0.0, 0.0, -0.0, -0.0, 0.0, -0.0, 0.0, -0.0, 0.0, 0.0, 0.0, -0.0, -0.0, 0.0, -0.0, -0.0, -0.0, -0.0, -0.0, 0.0, -0.01, -0.0, -0.0, -0.04, 0.04, 0.0, 0.0, 2.27, -2.27, -0.0, 0.0, -0.0, -0.0, 0.01, -0.01, 0.0, -0.0, -2.33, 2.33, 0.0, -0.0, 0.0, -0.0, -0.0, 0.0, 0.0, -0.0, 2.35, -2.35, -0.0, -0.0, 0.0, -0.0, -0.0, 0.0, -0.0, 0.0, -2.35, 2.35, 0.0, -0.0, -0.0, 0.0, 0.0, -0.0, 0.0, -0.0, 2.35, -2.34, -0.0, -0.0, 0.0, 0.0, -0.0, 0.0, 0.0, -0.0, -2.36, 2.34, 0.0, -0.0, -0.02, -0.0, 0.02, -0.01, -0.02, 0.0, 2.4, -2.3, 0.0, -0.01, -0.01, 0.01], "structure": {"cell_A": [[5.614, 0.0, 0.0], [0.0, 7.744, 0.0], [0.0, 0.0, 51.2]], "symbols": "N N N Si Si Si Si N N N N N Si Si Si Si N N N N N Si Si Si Si N N N N N N Si Si Si Si N N N N N Si Si Si Si N N N N N Si Si Si Si N N N N N N Si Si Si Si N N N N N Si Si Si Si N N N N N Si Si Si Si N N N O O O Y Cr Cr Y O O O O O O Y Cr Cr Y O O O O O O Y Cr Cr Y O O O O O O Y Cr Cr Y O O O O O O Y Cr Cr Y O O O O O O Y Cr Cr Y O O O O O O Y Cr Cr Y O O O", "substrate_atoms": 84, "positions_from_the_learned_potential_A": [[2.78, 3.97, 7.22], [0.84, 6.24, 6.64], [1.52, 1.29, 6.82], [0.68, 0.01, 7.33], [1.84, 5.33, 7.52], [1.75, 2.57, 7.83], [4.16, 3.57, 8.49], [0.14, 2.8, 8.72], [3.02, 2.41, 9.03], [5.45, 0.0, 8.87], [1.54, 5.55, 9.19], [4.27, 5.07, 9.39], [5.6, 6.18, 9.65], [5.58, 1.43, 9.91], [2.8, 5.23, 10.31], [2.79, 2.24, 10.68], [1.44, 1.18, 10.89], [4.35, 1.65, 11.18], [2.49, 3.85, 11.28], [0.18, 6.54, 11.33], [2.99, 6.52, 11.43], [1.59, 7.45, 11.79], [4.45, 6.43, 12.38], [4.45, 1.63, 12.92], [2.81, 4.09, 12.95], [4.34, 4.9, 13.19], [3.02, 2.45, 13.48], [1.64, 7.74, 13.5], [4.45, 7.74, 13.5], [0.22, 2.45, 13.52], [1.53, 4.9, 13.8], [5.61, 4.09, 14.05], [1.64, 1.63, 14.08], [1.64, 6.43, 14.62], [4.45, 7.43, 15.2], [0.22, 6.5, 15.61], [3.02, 6.54, 15.63], [5.3, 3.87, 15.73], [1.53, 1.69, 15.81], [4.34, 1.16, 16.11], [5.61, 2.3, 16.38], [5.61, 5.22, 16.77], [2.81, 1.35, 16.93], [2.81, 6.17, 17.32], [1.53, 5.03, 17.59], [4.34, 5.56, 17.89], [2.49, 7.74, 17.97], [0.22, 2.66, 18.07], [3.02, 2.63, 18.09], [1.64, 3.56, 18.5], [4.45, 2.56, 19.08], [4.45, 5.5, 19.63], [2.81, 0.22, 19.65], [4.34, 1.03, 19.9], [3.02, 6.32, 20.18], [1.64, 3.87, 20.2], [4.45, 3.87, 20.2], [0.22, 6.32, 20.22], [1.53, 1.03, 20.51], [5.61, 0.22, 20.75], [1.64, 5.5, 20.78], [1.66, 2.56, 21.33], [4.45, 3.55, 21.91], [0.24, 2.64, 22.31], [3.04, 2.63, 22.35], [5.29, 0.01, 22.44], [1.51, 5.58, 22.49], [4.32, 5.04, 22.81], [5.6, 6.18, 23.08], [0.03, 1.36, 23.47], [2.77, 5.25, 23.61], [2.81, 2.3, 24.07], [1.52, 1.14, 24.34], [4.41, 1.78, 24.59], [2.39, 3.9, 24.6], [0.22, 6.48, 24.77], [2.99, 6.54, 24.75], [1.6, 7.42, 25.28], [4.41, 6.4, 25.71], [4.4, 1.66, 26.33], [2.72, 4.01, 26.27], [4.13, 4.96, 26.65], [2.95, 2.4, 26.65], [4.39, 7.73, 26.8], [3.37, 0.38, 44.56], [3.37, 3.86, 44.56], [5.03, 5.99, 44.05], [2.24, 2.12, 43.84], [5.03, 4.06, 43.66], [5.03, 0.17, 43.66], [2.78, 5.99, 43.74], [5.53, 2.12, 43.46], [1.24, 7.53, 42.79], [1.25, 4.45, 42.79], [4.1, 7.56, 42.02], [4.1, 4.41, 42.02], [2.62, 2.12, 41.71], [5.59, 5.99, 41.35], [2.37, 4.06, 41.16], [2.37, 0.18, 41.16], [4.81, 2.12, 41.04], [2.16, 5.99, 40.64], [0.7, 0.64, 40.16], [0.7, 3.6, 40.16], [3.49, 0.62, 39.57], [3.49, 3.62, 39.57], [4.99, 5.99, 39.13], [1.98, 2.12, 38.71], [5.19, 4.05, 38.59], [5.19, 0.18, 38.59], [2.79, 5.99, 38.47], [5.39, 2.12, 38.05], [1.27, 7.49, 37.61], [1.27, 4.49, 37.61], [4.08, 7.49, 37.01], [4.08, 4.49, 37.01], [2.58, 2.12, 36.57], [5.59, 5.99, 36.15], [2.38, 4.05, 36.03], [2.38, 0.18, 36.03], [4.78, 2.12, 35.91], [2.18, 5.99, 35.49], [0.68, 0.62, 35.05], [0.68, 3.62, 35.05], [3.49, 0.62, 34.45], [3.49, 3.62, 34.45], [4.99, 5.99, 34.01], [1.98, 2.12, 33.59], [5.19, 4.05, 33.47], [5.19, 0.18, 33.47], [2.79, 5.99, 33.35], [5.39, 2.12, 32.92], [1.28, 7.51, 32.43], [1.29, 4.48, 32.44], [4.12, 7.48, 31.89], [4.1, 4.48, 31.9], [2.56, 2.13, 31.41], [0.0, 5.95, 31.07], [2.42, 4.08, 30.86], [2.44, 0.2, 30.94], [4.8, 2.14, 30.71], [2.22, 6.0, 30.4], [0.69, 0.63, 29.72], [0.68, 3.63, 29.78], [3.43, 0.59, 29.37], [3.56, 3.65, 29.34], [5.18, 5.97, 28.91], [2.02, 2.18, 28.58], [5.37, 4.21, 28.02], [0.02, 7.63, 28.17], [2.95, 6.24, 28.33], [5.55, 2.32, 27.35], [1.56, 7.53, 26.96], [1.57, 4.61, 27.31]], "relaxed_positions_A": [[2.78, 3.97, 7.22], [0.84, 6.24, 6.64], [1.52, 1.29, 6.82], [0.68, 0.01, 7.33], [1.84, 5.33, 7.52], [1.75, 2.57, 7.83], [4.16, 3.57, 8.49], [0.14, 2.8, 8.72], [3.02, 2.41, 9.03], [5.45, 0.0, 8.87], [1.54, 5.55, 9.19], [4.27, 5.07, 9.39], [5.6, 6.18, 9.65], [5.58, 1.43, 9.91], [2.8, 5.23, 10.31], [2.79, 2.24, 10.68], [1.44, 1.18, 10.89], [4.35, 1.65, 11.18], [2.49, 3.85, 11.28], [0.18, 6.54, 11.33], [2.99, 6.52, 11.43], [1.59, 7.45, 11.79], [4.45, 6.43, 12.38], [4.45, 1.63, 12.92], [2.81, 4.09, 12.95], [4.34, 4.9, 13.19], [3.02, 2.45, 13.48], [1.64, 7.74, 13.5], [4.45, 7.74, 13.5], [0.22, 2.45, 13.52], [1.53, 4.9, 13.8], [5.61, 4.09, 14.05], [1.64, 1.63, 14.08], [1.64, 6.43, 14.62], [4.45, 7.43, 15.2], [0.22, 6.5, 15.61], [3.02, 6.54, 15.63], [5.3, 3.87, 15.73], [1.53, 1.69, 15.81], [4.34, 1.16, 16.11], [5.61, 2.3, 16.38], [5.61, 5.22, 16.77], [2.81, 1.35, 16.93], [2.81, 6.17, 17.32], [1.53, 5.03, 17.59], [4.34, 5.56, 17.89], [2.49, 7.74, 17.97], [0.22, 2.66, 18.07], [3.02, 2.63, 18.09], [1.64, 3.56, 18.5], [4.45, 2.56, 19.08], [4.45, 5.5, 19.63], [2.81, 0.22, 19.65], [4.34, 1.03, 19.9], [3.02, 6.32, 20.18], [1.64, 3.87, 20.2], [4.45, 3.87, 20.2], [0.22, 6.32, 20.22], [1.53, 1.03, 20.51], [5.61, 0.22, 20.75], [1.64, 5.5, 20.78], [1.66, 2.56, 21.33], [4.45, 3.55, 21.91], [0.24, 2.64, 22.32], [3.03, 2.64, 22.36], [5.3, 0.01, 22.45], [1.51, 5.56, 22.5], [4.31, 5.04, 22.82], [5.6, 6.18, 23.08], [0.03, 1.37, 23.48], [2.77, 5.25, 23.62], [2.81, 2.3, 24.07], [1.53, 1.14, 24.37], [4.42, 1.78, 24.61], [2.41, 3.89, 24.62], [0.21, 6.48, 24.78], [2.96, 6.52, 24.79], [1.58, 7.42, 25.31], [4.41, 6.38, 25.73], [4.39, 1.62, 26.34], [2.73, 4.0, 26.29], [4.13, 4.97, 26.7], [2.98, 2.41, 26.7], [4.32, 7.7, 26.78], [3.58, 0.46, 44.56], [3.58, 3.94, 44.56], [5.24, 6.07, 44.05], [2.45, 2.21, 43.84], [5.24, 4.15, 43.66], [5.24, 0.26, 43.66], [2.99, 6.08, 43.74], [5.74, 2.2, 43.46], [1.45, 7.61, 42.79], [1.46, 4.53, 42.79], [4.31, 7.64, 42.02], [4.31, 4.5, 42.02], [2.83, 2.2, 41.71], [5.8, 6.07, 41.35], [2.58, 4.15, 41.16], [2.58, 0.26, 41.16], [5.02, 2.2, 41.04], [2.37, 6.07, 40.64], [0.91, 0.72, 40.16], [0.91, 3.68, 40.16], [3.7, 0.7, 39.57], [3.7, 3.7, 39.57], [5.2, 6.07, 39.13], [2.19, 2.2, 38.71], [5.4, 4.14, 38.59], [5.4, 0.27, 38.59], [3.0, 6.07, 38.47], [5.6, 2.2, 38.05], [1.48, 7.57, 37.61], [1.48, 4.57, 37.61], [4.29, 7.58, 37.01], [4.29, 4.57, 37.01], [2.79, 2.2, 36.57], [5.8, 6.07, 36.15], [2.59, 4.14, 36.03], [2.59, 0.27, 36.03], [4.99, 2.2, 35.91], [2.39, 6.07, 35.49], [0.89, 0.7, 35.05], [0.89, 3.7, 35.05], [3.7, 0.7, 34.45], [3.7, 3.7, 34.45], [5.2, 6.07, 34.01], [2.19, 2.2, 33.59], [5.4, 4.14, 33.47], [5.4, 0.27, 33.47], [3.0, 6.07, 33.35], [5.6, 2.2, 32.92], [1.48, 7.59, 32.5], [1.47, 4.56, 32.49], [4.29, 7.57, 31.9], [4.28, 4.57, 31.9], [2.79, 2.21, 31.41], [0.19, 6.06, 31.04], [2.61, 4.16, 30.9], [2.62, 0.27, 30.94], [5.0, 2.22, 30.76], [2.41, 6.08, 30.44], [0.96, 0.66, 29.89], [0.87, 3.73, 29.89], [3.75, 0.68, 29.34], [3.76, 3.72, 29.33], [5.24, 6.08, 28.9], [2.13, 2.25, 28.64], [5.36, 4.27, 28.18], [-0.12, 7.91, 28.27], [2.91, 6.31, 28.27], [5.55, 2.14, 27.5], [1.47, 7.54, 26.99], [1.58, 4.56, 27.37]], "largest_force_eV_per_A": 0.056}, "notes_on_the_results": {"warnings": ["Si₃N₄'s bare levels, and so the dipole, are those of its partly filled plane, and may be far from a real surface's. So may the line-up, where the crystals hardly bond.", "Alone, the slab of Si₃N₄ has rearranged, moving an atom of N by 1.2 Å. Its bare levels are that slab's, and the work is measured against it."]}, "run_times": ["structure search with the learned potential PET-MAD and D3 (154 atoms): 744 s on 16 vCPUs (AMD EPYC).", "r²SCAN+rVV10 potentials and edges of a bulk crystal in our DFT code, 2 runs (20 to 28 atoms): 8 to 12 s each on 16 vCPUs (AMD EPYC).", "HSE06 band edges of a bulk crystal in our DFT code, 2 runs (20 to 28 atoms): 12 to 19 s each on 16 vCPUs (AMD EPYC).", "r²SCAN+rVV10 relaxation of a slab in our DFT code, 3 runs (70 to 154 atoms): 65 to 1,690 s each on 16 vCPUs (AMD EPYC, Intel Xeon).", "r²SCAN+rVV10 single point of a slab in our DFT code, 3 runs (70 to 154 atoms): 78 to 440 s each on 16 vCPUs (Intel Xeon)."]}